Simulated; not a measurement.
{"title": "Ordered monolayers of R–COOH (R = 11-hydroxyundecyl) on bare W(110)", "method": "Plane-wave PAW DFT in VASP 6.6.1, at 0 K with no vibrations. rev-vdW-DF2 relaxed the structures, and r²SCAN+rVV10, optB88-vdW and BEEF-vdW are single points on those. The three vdW-DFs use VASP's recommended PAW datasets at 500 eV, and r²SCAN+rVV10 harder ones at 600 eV. The single points have real-space projectors, a dipole correction and on a metal a finer mesh of k-points than the relaxations. Smearing is Gaussian, of 0.15 eV on a metal and otherwise 0.03, and energies are extrapolated to none. At each density, rigid molecules with extended chains were packed from random starts, the learned potential PET-MAD-S with D3 relaxed and varied the best of those, and DFT relaxed the lowest few. The free molecule is the lowest of up to four conformers, with its chain extended. A second search on the potential began from the lowest arrangements of the heads and their protons that it had found with ethyl tails.", "known_errors": "This kind of calculation missed our marks against measured monolayers, each of which was compared at its measured density, or else at the one with the lowest energy per molecule. For 33 layers the change of work function was off by 0.5 to 0.6 eV (69 to 87%, by the functional), mostly too negative, which is about as poor as guessing one value. Only 8 of those were measured from a clean face, and there rev-vdW-DF2 was off by 0.4 eV (56%). The tilts of 22 were off by 23° (109%), mostly too large. The thicknesses of 13 were off by 18%, and the densities of 18 by 19%, both mostly too small. The energies are unchecked. A second, harder search of 55 random layers found a packing over 0.1 eV lower for 3 of them, by up to 0.3 eV (16%). It moved their changes of work function, which depend strongly on the packing, by about 0.14 eV (12%) on average, and by up to 1.6 eV. Finer k-points moved 16 layers' energies by at most 0.02 eV (0.3% on average). The layer is a perfect crystal with at most three molecules in its cell, on a flat face. So small a cell can space the heads unevenly, which overstates a layer's crowding. A real layer has disordered chains, domains and pinholes, and may rebuild the face, as thiolates do on Cu, Ag and Au by binding adatoms. The search started from the stated form of the head, with acidic protons free to move, so another form may be lower. No barrier to forming the layer, or to its falling apart, was calculated. The energies leave out the entropy that a gas loses on binding, and any solvent, so they don't by themselves say which density forms. ", "face": {"name": "bare W(110)", "made": "The slab was cut from the bulk crystal, with 4 atomic layers. The lowest 2 are held at the bulk's places. It keeps the lattice constants of r²SCAN+rVV10, and was relaxed again in each layer's own cell."}, "molecule": {"formula": "C₁₂H₂₄O₃", "smiles": "OC(=O)CCCCCCCCCCCO", "R": "11-hydroxyundecyl"}, "equation": "R–COOH → RCOO* + ½ H₂", "notation": "* marks what is on the face, and a negative energy is downhill from the clean face and the gas. A tilt is from the face's normal, and the thickness runs from the clean face's highest atom to each molecule's highest, both other than H, and is averaged over the cell's molecules. The change of work function is that of the vacuum level over the face, against that under the slab.", "layers": [{"molecules_per_nm²": 4.72, "area_per_molecule_Å²": 21.2, "molecules_in_the_cell": 1, "k_points": "9×10", "energy_of_the_equation_per_molecule_eV": {"rev-vdW-DF2": -3.16, "r²SCAN+rVV10": -3.31, "optB88-vdW": -3.56}, "energy_per_area_in_rev-vdW-DF2_eV_per_nm²": -14.9, "change_of_work_function_eV": {"rev-vdW-DF2": -0.62, "r²SCAN+rVV10": -0.74, "optB88-vdW": -0.53}, "work_function_of_the_clean_slab_eV": {"rev-vdW-DF2": 5.07, "r²SCAN+rVV10": 5.02, "optB88-vdW": 5.07, "BEEF-vdW": 5.07}, "tilt_of_each_tail_degrees": [34], "thickness_Å": 14.3, "gauche_bonds_within_the_cell's_tails": 0, "each_molecule's_bonds_to_the_face_Å": ["O–W 2.14, O–W 2.17, O–W 2.19, O–W 2.21, C–W 2.31, C–W 2.63"], "packings_relaxed_with_the_potential": 222, "DFT's_other_packings_above_it_eV_per_molecule": [0.06, 0.07, 0.07], "notes_on_the_results": {"doubts": ["A carboxylate has bent over, and binds through its carbon too, with two single C–O bonds. Its dipole is unlike the upright form's."]}}, {"molecules_per_nm²": 4.04, "area_per_molecule_Å²": 24.7, "molecules_in_the_cell": 2, "k_points": "6×7", "energy_of_the_equation_per_molecule_eV": {"rev-vdW-DF2": -3.11, "r²SCAN+rVV10": -3.24, "optB88-vdW": -3.52, "BEEF-vdW": -2.47}, "energy_per_area_in_rev-vdW-DF2_eV_per_nm²": -12.6, "change_of_work_function_eV": {"rev-vdW-DF2": -2.02, "r²SCAN+rVV10": -2.15, "optB88-vdW": -1.96, "BEEF-vdW": -1.9}, "work_function_of_the_clean_slab_eV": {"rev-vdW-DF2": 5.07, "r²SCAN+rVV10": 5.01, "optB88-vdW": 5.06, "BEEF-vdW": 5.05}, "tilt_of_each_tail_degrees": [46, 43], "thickness_Å": 13.0, "gauche_bonds_within_the_cell's_tails": 0, "each_molecule's_bonds_to_the_face_Å": ["O–W 2.07, O–W 2.13", "O–W 2.13, O–W 2.17, O–W 2.19, O–W 2.20, C–W 2.23, C–W 2.75"], "packings_relaxed_with_the_potential": 234, "DFT's_other_packings_above_it_eV_per_molecule": [0.01, 0.04, 0.04, 0.07, 0.08], "notes_on_the_results": {"doubts": ["A carboxylate has bent over, and binds through its carbon too, with two single C–O bonds. Its dipole is unlike the upright form's."]}}, {"molecules_per_nm²": 3.54, "area_per_molecule_Å²": 28.3, "molecules_in_the_cell": 1, "k_points": "8×8", "energy_of_the_equation_per_molecule_eV": {"rev-vdW-DF2": -3.2, "r²SCAN+rVV10": -3.36, "optB88-vdW": -3.58, "BEEF-vdW": -2.38}, "energy_per_area_in_rev-vdW-DF2_eV_per_nm²": -11.3, "change_of_work_function_eV": {"rev-vdW-DF2": -1.73, "r²SCAN+rVV10": -1.85, "optB88-vdW": -1.66, "BEEF-vdW": -1.6}, "work_function_of_the_clean_slab_eV": {"rev-vdW-DF2": 5.07, "r²SCAN+rVV10": 5.02, "optB88-vdW": 5.06, "BEEF-vdW": 5.06}, "tilt_of_each_tail_degrees": [54], "thickness_Å": 10.9, "gauche_bonds_within_the_cell's_tails": 0, "each_molecule's_bonds_to_the_face_Å": ["O–W 2.14, O–W 2.14, O–W 2.22, O–W 2.25, C–W 2.26, C–W 2.62"], "packings_relaxed_with_the_potential": 238, "notes_on_the_results": {"doubts": ["A carboxylate has bent over, and binds through its carbon too, with two single C–O bonds. Its dipole is unlike the upright form's."]}}], "between_the_densities": {"molecules_per_nm²_with_the_lowest_energy_per_molecule": {"rev-vdW-DF2": 3.54, "r²SCAN+rVV10": 3.54, "optB88-vdW": 3.54}, "one_density_is_within_0.05_eV_of_the_lowest_in_every_method": false, "energy_of_each_added_molecule_eV": {"from 3.54 to 4.04 per nm²": {"rev-vdW-DF2": -2.5, "r²SCAN+rVV10": -2.4, "optB88-vdW": -3.1, "BEEF-vdW": -3.1}, "from 4.04 to 4.72 per nm²": {"rev-vdW-DF2": -3.5, "r²SCAN+rVV10": -3.8, "optB88-vdW": -3.8}}, "note": "An added molecule's energy is a small difference between two layers, which magnifies their errors several times."}, "structure_of_one_layer": {"molecules_per_nm²": 4.72, "cell_Å": [[0.913, 5.162, 0.0], [-3.65, 2.581, 0.0], [0.0, 0.0, 42.0]], "atoms_Å": ["W -2.74 3.87 1.00 held", "W -1.83 5.16 3.24 held", "W -1.82 1.29 5.51", "W -0.97 2.61 7.66", "W 0.00 3.87 1.00 held", "W 0.00 0.00 3.24 held", "W -2.75 3.86 5.48", "W -1.81 5.15 7.62", "W -1.83 1.29 1.00 held", "W -0.91 2.58 3.24 held", "W 0.01 3.88 5.47", "W -3.69 2.55 7.83", "O -3.02 1.16 9.39", "C -1.90 1.96 9.67", "O -0.67 1.36 9.41", "C -2.03 2.57 11.05", "C -0.90 3.45 11.56", "C -1.18 3.85 13.01", "C -0.08 4.69 13.67", "C -0.40 5.03 15.13", "C 0.68 5.87 15.82", "C 0.37 6.20 17.28", "C 1.45 7.04 17.95", "C 1.15 7.38 19.42", "C 2.19 8.32 20.03", "C 1.87 8.70 21.47", "O 2.73 9.73 21.99", "H -2.98 3.12 11.07", "H -2.16 1.70 11.73", "H -0.80 4.35 10.92", "H 0.07 2.92 11.49", "H -1.34 2.94 13.61", "H -2.13 4.41 13.06", "H 0.09 5.62 13.10", "H 0.88 4.13 13.63", "H -0.56 4.09 15.70", "H -1.36 5.57 15.18", "H 0.84 6.81 15.25", "H 1.65 5.33 15.77", "H 0.22 5.26 17.84", "H -0.60 6.73 17.33", "H 1.58 7.98 17.39", "H 2.42 6.52 17.89", "H 0.15 7.85 19.49", "H 1.10 6.45 20.01", "H 2.26 9.24 19.43", "H 3.19 7.85 19.99", "H 0.85 9.11 21.53", "H 1.90 7.80 22.12", "H 3.61 9.35 22.14"]}, "run_times": ["rev-vdW-DF2 relaxation of a molecule in VASP, with the learned potential PET-MAD-S choosing the steps, 3 runs (39 atoms): 444 to 536 s each on 32 vCPUs (AMD EPYC).", "single points of a molecule in VASP, in rev-vdW-DF2, optB88-vdW, BEEF-vdW (39 atoms): 585 s on 32 vCPUs (AMD EPYC).", "single points of a molecule in VASP, in r²SCAN+rVV10 (39 atoms): 527 s on 32 vCPUs (AMD EPYC).", "rev-vdW-DF2 relaxation of a molecule in VASP, with the learned potential PET-MAD-S choosing the steps (2 atoms): 160 s on 8 vCPUs (AMD EPYC).", "single points of a molecule in VASP, in rev-vdW-DF2, optB88-vdW, BEEF-vdW (2 atoms): 206 s on 8 vCPUs (AMD EPYC).", "single points of a molecule in VASP, in r²SCAN+rVV10 (2 atoms): 183 s on 8 vCPUs (AMD EPYC).", "search over packings with the learned potential PET-MAD-S and D3, 12 runs (22 to 54 atoms): 102 to 381 s each on 16 vCPUs (AMD EPYC, Intel Xeon).", "rev-vdW-DF2 relaxation in VASP, with the learned potential PET-MAD-S choosing the steps, 13 runs (12 to 50 atoms): 675 to 3,917 s each on 16 vCPUs (AMD EPYC, Intel Xeon).", "single points in VASP, in rev-vdW-DF2, optB88-vdW, BEEF-vdW, 6 runs (12 to 50 atoms): 1,819 to 5,491 s each on 16 vCPUs (AMD EPYC).", "single points in VASP, in r²SCAN+rVV10, 6 runs (12 to 104 atoms): 2,403 to 9,261 s each on 32 vCPUs (AMD EPYC, Intel Xeon).", "single points in VASP, in rev-vdW-DF2, with spin (50 atoms): 863 s on 16 vCPUs (Intel Xeon).", "search over packings with the learned potential PET-MAD-S and D3, 6 runs (48 to 104 atoms): 257 to 796 s each on 32 vCPUs (AMD EPYC, Intel Xeon).", "rev-vdW-DF2 relaxation in VASP, with the learned potential PET-MAD-S choosing the steps, 7 runs (54 to 104 atoms): 1,249 to 3,338 s each on 32 vCPUs (AMD EPYC, Intel Xeon).", "single points in VASP, in rev-vdW-DF2, optB88-vdW, BEEF-vdW, 4 runs (54 to 104 atoms): 1,459 to 3,717 s each on 32 vCPUs (AMD EPYC, Intel Xeon).", "single points in VASP, in rev-vdW-DF2, with spin, 2 runs (54 to 104 atoms): 539 to 1,757 s each on 32 vCPUs (AMD EPYC, Intel Xeon)."]}